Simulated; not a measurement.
{"material": "Cmc2₁ K₂Se₃(100) on P3₁21 Te(10-10)", "family": "junctions of semiconductors and insulators", "design": {"substrate": "Te", "film": "K2Se3", "fit": 1}, "method": "One abrupt interface between two stoichiometric slabs in vacuum, at 0 K, with the film strained to the substrate. Indices are on the axes of each space group's standard setting. Each crystal was relaxed beforehand in r²SCAN+rVV10 in VASP. The learned potential PET-MAD ranked its faces and endings, and with D3 chose the arrangement, and but for magnetic metals and some other magnets set the film's thinning and inner displacements and each slab's far face, which DFT holds as they are. r²SCAN+rVV10 in our DFT code (PAW, 480 eV, dipole correction) relaxed up to 6 Å on each side of the interface, and the same atoms of each slab alone, for up to three pairs of endings. The values are those of the pair with the highest work of separation less the cost of its two cuts, which is the potential's less what the bare slabs gain in DFT. Band edges are those of the unstrained bulk crystals in HSE06, plus any spin–orbit shift from r²SCAN in VASP, lined up by the atoms' potentials in each slab's middle, and followed to the interface along any field there.", "check_against_measurements": {"summary": "The valence offsets were compared with published measurements on 103 pairs, whatever face was measured, and the conduction offsets on 40, many of them derived from measured gaps. They were 0.91 and 0.93 eV off (root mean square). Half of the valence offsets were within 0.38 eV, but 19 missed by over 1 eV, and the worst by 3.9 eV. Sorted afterwards, those with a face that is said to be made neutral by a partly filled plane, or with a warning of a field, did no better than predicting no change, and those with a gap of over 6 eV were about 1.2 eV off. The work and the dipole are unchecked. About a fifth of the library was added after this comparison: most of its magnets, ordered alloys and semimetals, every crystal of over 24 atoms, and those with Pr, Nd or a noble gas.", "properties": {"valence offset": {"bar": "missed, with a mean error in a change of 0.92 eV, against a bar of 0.35 and 1.76 for predicting no change", "least_change_taken_as_resolved": "0.95 eV"}, "conduction offset": {"bar": "missed, with a mean error in a change of 0.70 eV, against a bar of 0.35 and 1.42 for predicting no change", "least_change_taken_as_resolved": "0.95 eV"}}}, "warnings": ["Nothing tests how far the two crystals would react in time, or whether this interface could be grown. Other faces, endings or oxygen contents can give very different values."], "caution": "Some of these results are doubtful; see the notes after them.", "substrate": {"formula": "Te", "space_group": "P3_121", "lattice_lengths_A": [4.467, 4.467, 5.95], "face": "(10-10)", "cells_in_the_ending": 1, "outer_planes_before_relaxing": "Te, Te at 1.0 Å, Te at 2.1 Å", "hse06_gap_eV": 0.41, "r2scan_rvv10_gap_without_spin_orbit_coupling_eV": 0.34, "spin_orbit_coupling_included": true, "bare_ionisation_energy_eV": 4.7, "bare_electron_affinity_eV": 4.29}, "film": {"formula": "K2Se3", "space_group": "Cmc2_1", "lattice_lengths_A": [7.626, 10.361, 7.578], "face": "(100)", "cells_in_the_ending": 1, "outer_planes_before_relaxing": "Se₂, K₄Se₂ at 1.9 Å (the cut goes through a plane of Se₄, and leaves it partly filled, with Se₂)", "on_the_relaxed_bare_face": "each element's outermost atom lies at a depth of 0.0 Å for Se and 1.6 Å for K", "note": "The lattice lengths are the unstrained crystal's, and the bare levels the strained film's.", "hse06_gap_eV": 1.48, "r2scan_rvv10_gap_without_spin_orbit_coupling_eV": 0.92, "spin_orbit_coupling_included": true, "bare_ionisation_energy_eV": 5.7, "bare_electron_affinity_eV": 4.22}, "fit": "1 cell of K₂Se₃(100) on 3 of Te(10-10), with [001] along [1-21-3], in 79.7 Å² and 114 atoms; the film is strained by +4.8% and −3.1% in the plane and −0.4% along its normal", "values": {"valence_offset_eV": -0.76, "conduction_offset_eV": 0.31, "work_of_separation_J_per_m2": 0.35, "shortest_distance_across_A": 2.96, "interface_dipole_eV": 0.24, "alignment": "straddling (type I), with the lower conduction edge in Te and the higher valence edge in Te"}, "standard_errors": {}, "definitions": {"valence_offset_eV": "The film's valence edge less the substrate's.", "conduction_offset_eV": "The film's conduction edge less the substrate's.", "work_of_separation_J_per_m2": "The energy to part the interface into two relaxed slabs, with the film still strained.", "shortest_distance_across_A": "The shortest distance between an atom of the substrate and one of the film.", "interface_dipole_eV": "How far joining raises the film's levels against the substrate's, from where a common vacuum level puts them."}, "search": ["the learned potential PET-MAD, with D3's dispersion, relaxed 32 placings, and has a work of separation of 0.38 J/m² for this one", "Te ends, before relaxing and in one cell of its face, in Te, Te at 1.0 Å, Te at 2.1 Å", "K₂Se₃ ends, before relaxing and in one cell of its face, in Se₂, K₄Se₂ at 1.9 Å (the cut goes through a plane of Se₄, and leaves it partly filled, with Se₂)"], "other_endings": [], "bonding": "shortest distance across 2.96 Å (Se–Te, the film's atom first); contacts within 1.17 times their covalent radii and 0.7 Å of both atoms' shortest: Se–Te 1.3 per nm² at 2.96 Å, K–Te 2.5 per nm² at 3.73–3.77 Å", "structure": {"cell_A": [[4.467, 5.95, 0.0], [-8.933, 5.95, 0.0], [0.0, 0.0, 60.48]], "symbols": "Te Te Te Te Te Te Te Te Te Te Te Te Te Te Te Te Te Te Te Te Te Te Te Te Te Te Te Te Te Te Te Te Te Te Te Te Te Te Te Te Te Te Te Te Te Te Te Te Te Te Te Te Te Te Se Se K K K K Se Se Se Se Se Se K K K K Se Se Se Se Se Se K K K K Se Se Se Se Se Se K K K K Se Se Se Se Se Se K K K K Se Se Se Se Se Se K K K K Se Se Se Se", "substrate_atoms": 54, "positions_from_the_learned_potential_A": [[-1.72, 5.84, 7.47], [-3.4, 7.85, 8.38], [-1.65, 9.83, 9.49], [-3.89, 5.94, 11.39], [-1.18, 7.93, 12.4], [-3.87, 9.92, 13.43], [-1.64, 5.95, 15.24], [-3.42, 7.93, 16.27], [-1.64, 9.92, 17.3], [-3.87, 5.95, 19.11], [-1.18, 7.93, 20.14], [-3.87, 9.92, 21.16], [-1.64, 5.95, 22.98], [-3.42, 7.93, 24.01], [-1.65, 9.95, 25.06], [-3.85, 6.1, 26.75], [-1.08, 8.17, 27.88], [-4.03, 10.04, 28.87], [-6.18, 5.84, 7.47], [1.07, 1.9, 8.38], [2.82, 3.88, 9.49], [-8.36, 5.94, 11.39], [-5.65, 7.93, 12.4], [0.59, 3.97, 13.43], [-6.11, 5.95, 15.24], [1.05, 1.98, 16.27], [2.83, 3.97, 17.3], [-8.34, 5.95, 19.11], [-5.65, 7.93, 20.14], [0.59, 3.97, 21.16], [-6.11, 5.95, 22.98], [1.05, 1.98, 24.01], [2.81, 3.97, 25.05], [-8.57, 6.04, 26.84], [-5.67, 7.96, 27.84], [0.63, 3.99, 28.94], [2.75, 5.84, 7.47], [1.07, 7.85, 8.38], [-1.65, 3.88, 9.49], [0.57, 5.94, 11.39], [-1.18, 1.98, 12.4], [-3.87, 3.97, 13.43], [2.83, 5.95, 15.24], [1.05, 7.93, 16.27], [-1.64, 3.97, 17.3], [0.59, 5.95, 19.11], [-1.18, 1.98, 20.14], [-3.87, 3.97, 21.16], [2.83, 5.95, 22.98], [1.05, 7.93, 24.01], [-1.63, 3.97, 25.01], [0.63, 6.07, 26.97], [-1.29, 2.07, 28.04], [-3.85, 4.23, 28.9], [-3.16, 3.27, 52.98], [2.48, 4.0, 53.01], [-3.97, 9.3, 51.01], [-4.71, 5.39, 51.01], [3.13, 6.79, 51.33], [-0.62, 4.84, 51.42], [1.82, 2.63, 51.22], [0.17, 8.2, 51.2], [2.02, 4.02, 49.28], [-3.08, 2.9, 49.25], [-7.56, 5.91, 49.27], [-2.41, 6.95, 49.28], [0.43, 6.3, 47.39], [-0.23, 2.34, 47.39], [-1.35, 9.53, 47.39], [-5.34, 7.72, 47.39], [-2.87, 5.52, 47.39], [-4.33, 11.01, 47.39], [-2.46, 6.95, 45.51], [-7.54, 5.86, 45.51], [-3.07, 2.88, 45.47], [2.0, 3.98, 45.47], [-4.03, 9.28, 43.59], [-4.7, 5.32, 43.59], [3.12, 6.55, 43.59], [-0.87, 4.74, 43.59], [1.6, 2.55, 43.59], [0.14, 8.04, 43.59], [2.01, 3.98, 41.71], [-3.07, 2.89, 41.71], [-7.53, 5.86, 41.67], [-2.47, 6.96, 41.67], [0.43, 6.3, 39.79], [-0.23, 2.34, 39.79], [-1.35, 9.53, 39.79], [-5.34, 7.72, 39.79], [-2.87, 5.52, 39.79], [-4.33, 11.01, 39.79], [-2.46, 6.95, 37.91], [-7.54, 5.86, 37.91], [-3.07, 2.88, 37.87], [2.0, 3.98, 37.87], [-4.03, 9.28, 35.99], [-4.7, 5.32, 35.99], [3.12, 6.55, 35.99], [-0.87, 4.74, 35.99], [1.6, 2.55, 35.99], [0.14, 8.04, 35.99], [2.02, 4.0, 34.09], [-3.11, 2.91, 34.08], [-7.52, 5.91, 34.19], [-2.4, 7.02, 34.13], [0.48, 6.29, 32.17], [-0.32, 2.55, 32.24], [-1.31, 9.78, 32.09], [-4.99, 7.95, 32.12], [-2.75, 5.53, 32.3], [-4.2, 11.3, 32.19], [-2.21, 6.92, 30.39], [-7.32, 6.43, 30.5]], "relaxed_positions_A": [[-1.72, 5.84, 7.47], [-3.4, 7.85, 8.38], [-1.65, 9.83, 9.49], [-3.89, 5.94, 11.39], [-1.18, 7.93, 12.4], [-3.87, 9.92, 13.43], [-1.64, 5.95, 15.24], [-3.42, 7.93, 16.27], [-1.64, 9.92, 17.3], [-3.87, 5.95, 19.11], [-1.18, 7.93, 20.14], [-3.87, 9.92, 21.16], [-1.64, 5.95, 22.98], [-3.42, 7.93, 24.01], [-1.63, 9.96, 25.03], [-3.81, 6.08, 26.74], [-1.16, 8.14, 27.83], [-4.05, 10.03, 28.82], [-6.18, 5.84, 7.47], [1.07, 1.9, 8.38], [2.82, 3.88, 9.49], [-8.36, 5.94, 11.39], [-5.65, 7.93, 12.4], [0.59, 3.97, 13.43], [-6.11, 5.95, 15.24], [1.05, 1.98, 16.27], [2.83, 3.97, 17.3], [-8.34, 5.95, 19.11], [-5.65, 7.93, 20.14], [0.59, 3.97, 21.16], [-6.11, 5.95, 22.98], [1.05, 1.98, 24.01], [2.83, 3.99, 25.03], [-8.52, 6.01, 26.79], [-5.69, 7.94, 27.78], [0.61, 3.95, 28.83], [2.75, 5.84, 7.47], [1.07, 7.85, 8.38], [-1.65, 3.88, 9.49], [0.57, 5.94, 11.39], [-1.18, 1.98, 12.4], [-3.87, 3.97, 13.43], [2.83, 5.95, 15.24], [1.05, 7.93, 16.27], [-1.64, 3.97, 17.3], [0.59, 5.95, 19.11], [-1.18, 1.98, 20.14], [-3.87, 3.97, 21.16], [2.83, 5.95, 22.98], [1.05, 7.93, 24.01], [-1.62, 3.99, 25.0], [0.62, 6.04, 26.95], [-1.35, 2.0, 27.91], [-3.87, 4.19, 28.84], [-3.17, 3.25, 52.94], [2.47, 3.98, 52.97], [-3.98, 9.28, 50.97], [-4.72, 5.37, 50.97], [3.12, 6.77, 51.29], [-0.63, 4.82, 51.38], [1.81, 2.61, 51.18], [0.16, 8.18, 51.16], [2.02, 4.0, 49.24], [-3.09, 2.88, 49.2], [-7.56, 5.9, 49.23], [-2.42, 6.93, 49.24], [0.43, 6.28, 47.35], [-0.24, 2.32, 47.35], [-1.36, 9.51, 47.34], [-5.34, 7.7, 47.34], [-2.88, 5.5, 47.35], [-4.33, 10.99, 47.35], [-2.46, 6.93, 45.47], [-7.55, 5.84, 45.46], [-3.07, 2.86, 45.42], [1.99, 3.96, 45.43], [-4.04, 9.26, 43.55], [-4.71, 5.3, 43.55], [3.11, 6.53, 43.54], [-0.88, 4.72, 43.55], [1.59, 2.53, 43.55], [0.13, 8.02, 43.55], [2.0, 3.96, 41.67], [-3.08, 2.87, 41.67], [-7.54, 5.84, 41.62], [-2.47, 6.94, 41.63], [0.43, 6.28, 39.75], [-0.24, 2.32, 39.75], [-1.36, 9.51, 39.75], [-5.34, 7.7, 39.75], [-2.88, 5.5, 39.75], [-4.33, 10.99, 39.75], [-2.46, 6.93, 37.87], [-7.55, 5.84, 37.87], [-3.07, 2.86, 37.83], [1.99, 3.96, 37.83], [-4.04, 9.26, 35.95], [-4.71, 5.3, 35.95], [3.11, 6.53, 35.95], [-0.88, 4.72, 35.95], [1.59, 2.53, 35.95], [0.13, 8.02, 35.95], [2.04, 3.99, 34.07], [-3.1, 2.94, 34.08], [-7.51, 5.89, 34.12], [-2.4, 7.03, 34.08], [0.51, 6.29, 32.19], [-0.31, 2.57, 32.21], [-1.3, 9.76, 32.04], [-4.95, 7.95, 32.06], [-2.74, 5.51, 32.28], [-4.19, 11.32, 32.11], [-2.07, 6.86, 30.34], [-7.29, 6.47, 30.44]], "largest_force_eV_per_A": 0.026}, "notes_on_the_results": {"warnings": ["K₂Se₃'s bare levels, and so the dipole, are those of its partly filled plane, and may be far from a real surface's. So may the line-up, where the crystals hardly bond."]}, "run_times": ["structure search with the learned potential PET-MAD and D3 (114 atoms): 237 s on 16 vCPUs (AMD EPYC).", "r²SCAN+rVV10 potentials and edges of a bulk crystal in our DFT code, 2 runs (3 to 10 atoms): 4 to 14 s each on 16 vCPUs (AMD EPYC).", "HSE06 band edges of a bulk crystal in our DFT code, 2 runs (3 to 10 atoms): 7 to 18 s each on 16 vCPUs (AMD EPYC).", "r²SCAN+rVV10 relaxation of a slab in our DFT code, 3 runs (54 to 114 atoms): 150 to 373 s each on 16 vCPUs (AMD EPYC, Intel Xeon).", "r²SCAN+rVV10 single point of a slab in our DFT code, 3 runs (54 to 114 atoms): 50 to 239 s each on 16 vCPUs (AMD EPYC, Intel Xeon)."]}